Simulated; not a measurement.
{"series": "added HX (1.1 per nm², or 1/6 for each (1×1) cell of the unreconstructed face), on AlN(10-10), with one NH₂ on each top Al and one H on each top N", "what_changes": "the halogen X", "about": "These values are gathered from the members' own records, and the series may have further members that aren't given here. A pair of members is compared in the methods that have both. The methods disagree on it if two put it in opposite orders, each by more than any stated margin, and it's otherwise too close to tell if one is within that margin. Signs are counted likewise. A percentage is null where the mean size is within the margin. Agreement between methods doesn't show that they're right.", "quantities": [{"quantity": "the mean energy of HX(g) → HX(surface, split or whole), in eV", "methods_and_checks": ["r²SCAN+rVV10, on the lowest structures that a search on learned potentials and DFT's relaxations found. A mean or a change counts from the starting surface. RPBE, rev-vdW-DF2 and HSE06 are single points on the r²SCAN+rVV10 structures and lattice, and of those only rev-vdW-DF2 has dispersion. The cell keeps the untreated lattice, so a modified layer can be strained. Energies have no zero-point, thermal or spin–orbit terms, and none is a barrier. These values haven't been checked against measurements."], "members": [{"member": "F", "note": "The added atoms lie on the surface, and break none of its back bonds. Still whole: 0 of the 1 HF. Formed, and still on the surface: 1 NH₃.", "r²SCAN+rVV10": -1.86, "RPBE": -1.55, "rev-vdW-DF2": -1.74, "HSE06": -1.67}, {"member": "Cl", "note": "The added atoms lie on the surface, and break none of its back bonds. Still whole: 0 of the 1 HCl. Formed, and still on the surface: 2 NH₃ (2 bonded to an atom of the surface).", "r²SCAN+rVV10": -1.59, "RPBE": -1.1, "rev-vdW-DF2": -1.48, "HSE06": -1.35}], "agreement": {"margin": 0.03, "all methods": {"on_each_member's_sign": {"agree": 2, "disagree": 0}, "on_each_pair's_order": {"agree": 1, "disagree": 0}}, "RPBE against r²SCAN+rVV10": {"on_each_member's_sign": {"agree": 2, "disagree": 0}, "on_each_pair's_order": {"agree": 1, "disagree": 0}, "mean_difference": 0.4, "mean_absolute_difference_as_percent_of_the_mean_size": 23.2, "mean_absolute_difference_in_changes_between_members_as_percent_of_their_mean_size": 66.7}, "rev-vdW-DF2 against r²SCAN+rVV10": {"on_each_member's_sign": {"agree": 2, "disagree": 0}, "on_each_pair's_order": {"agree": 1, "disagree": 0}, "mean_difference": 0.115, "mean_absolute_difference_as_percent_of_the_mean_size": 6.7, "mean_absolute_difference_in_changes_between_members_as_percent_of_their_mean_size": 3.7}, "HSE06 against r²SCAN+rVV10": {"on_each_member's_sign": {"agree": 2, "disagree": 0}, "on_each_pair's_order": {"agree": 1, "disagree": 0}, "mean_difference": 0.215, "mean_absolute_difference_as_percent_of_the_mean_size": 12.5, "mean_absolute_difference_in_changes_between_members_as_percent_of_their_mean_size": 18.5}}}, {"quantity": "the rise of the vacuum level over the slab's inside, in eV", "methods_and_checks": ["r²SCAN+rVV10, on the lowest structures that a search on learned potentials and DFT's relaxations found. A mean or a change counts from the starting surface. RPBE, rev-vdW-DF2 and HSE06 are single points on the r²SCAN+rVV10 structures and lattice, and of those only rev-vdW-DF2 has dispersion. The cell keeps the untreated lattice, so a modified layer can be strained. Energies have no zero-point, thermal or spin–orbit terms, and none is a barrier. These values haven't been checked against measurements."], "members": [{"member": "F", "r²SCAN+rVV10": 0.06, "RPBE": 0.06, "rev-vdW-DF2": 0.06, "HSE06": 0.08}, {"member": "Cl", "r²SCAN+rVV10": 0.44, "RPBE": 0.44, "rev-vdW-DF2": 0.44, "HSE06": 0.45}], "agreement": {"margin": 0.03, "all methods": {"on_each_member's_sign": {"agree": 2, "disagree": 0}, "on_each_pair's_order": {"agree": 1, "disagree": 0}}, "RPBE against r²SCAN+rVV10": {"on_each_member's_sign": {"agree": 2, "disagree": 0}, "on_each_pair's_order": {"agree": 1, "disagree": 0}, "mean_difference": 0.0, "mean_absolute_difference_as_percent_of_the_mean_size": 0.0, "mean_absolute_difference_in_changes_between_members_as_percent_of_their_mean_size": 0.0}, "rev-vdW-DF2 against r²SCAN+rVV10": {"on_each_member's_sign": {"agree": 2, "disagree": 0}, "on_each_pair's_order": {"agree": 1, "disagree": 0}, "mean_difference": 0.0, "mean_absolute_difference_as_percent_of_the_mean_size": 0.0, "mean_absolute_difference_in_changes_between_members_as_percent_of_their_mean_size": 0.0}, "HSE06 against r²SCAN+rVV10": {"on_each_member's_sign": {"agree": 2, "disagree": 0}, "on_each_pair's_order": {"agree": 1, "disagree": 0}, "mean_difference": 0.015, "mean_absolute_difference_as_percent_of_the_mean_size": 6.0, "mean_absolute_difference_in_changes_between_members_as_percent_of_their_mean_size": 2.6}}}, {"quantity": "the energy to take off NH₃(g), in eV", "methods_and_checks": ["r²SCAN+rVV10. Each value is one local removal from the lowest structure that a search found, with ligands from within 5 Å. What stays behind was only relaxed, so a value is an upper bound, and can jump by several eV between members with the atom that was within reach and how well its hole heals. All the methods share those structures, so their agreement doesn't make such a jump a trend in etching. None has been checked against a measurement. RPBE, rev-vdW-DF2 and HSE06 are single points on the r²SCAN+rVV10 structures and lattice, and of those only rev-vdW-DF2 has dispersion. The cell keeps the untreated lattice, so a modified layer can be strained. Energies have no zero-point, thermal or spin–orbit terms, and none is a barrier."], "members": [{"member": "F", "note": "Bonds cut: none. It had 3 of its 3 ligands already.", "r²SCAN+rVV10": 0.41, "RPBE": 0.0, "rev-vdW-DF2": 0.36, "HSE06": 0.19}, {"member": "Cl", "note": "Bonds cut: 1 Al–N. It had 3 of its 3 ligands already. With the rest in its lowest known form it would be 0.55 eV in r²SCAN+rVV10.", "r²SCAN+rVV10": 0.67, "RPBE": 0.13, "rev-vdW-DF2": 0.58, "HSE06": 0.4}], "agreement": {"margin": 0.03, "all methods": {"on_each_member's_sign": {"agree": 1, "disagree": 0, "too_close_to_tell": 1}, "on_each_pair's_order": {"agree": 1, "disagree": 0}}, "RPBE against r²SCAN+rVV10": {"on_each_member's_sign": {"agree": 1, "disagree": 0, "too_close_to_tell": 1}, "on_each_pair's_order": {"agree": 1, "disagree": 0}, "mean_difference": -0.475, "mean_absolute_difference_as_percent_of_the_mean_size": 88.0, "mean_absolute_difference_in_changes_between_members_as_percent_of_their_mean_size": 50.0}, "rev-vdW-DF2 against r²SCAN+rVV10": {"on_each_member's_sign": {"agree": 2, "disagree": 0}, "on_each_pair's_order": {"agree": 1, "disagree": 0}, "mean_difference": -0.07, "mean_absolute_difference_as_percent_of_the_mean_size": 13.0, "mean_absolute_difference_in_changes_between_members_as_percent_of_their_mean_size": 15.4}, "HSE06 against r²SCAN+rVV10": {"on_each_member's_sign": {"agree": 2, "disagree": 0}, "on_each_pair's_order": {"agree": 1, "disagree": 0}, "mean_difference": -0.245, "mean_absolute_difference_as_percent_of_the_mean_size": 45.4, "mean_absolute_difference_in_changes_between_members_as_percent_of_their_mean_size": 19.2}}}]}